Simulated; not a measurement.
{"subject": "Segregation of F to the Σ3 (112)[1-10] symmetric tilt boundary of Al (fcc)", "series": ["Guests at the Σ3 (112)[1-10] symmetric tilt boundary of Al (fcc), in which the guest changes", "F at the grain boundaries of Al (fcc), in which the boundary changes", "F at the Σ3 (112)[1-10] symmetric tilt boundary of fcc metals, in which the host changes"], "method": "Plane-wave PAW r²SCAN, at a cutoff of 570 eV, with no spin–orbit coupling, zero-point energy or entropy. The periodic cell has 128 sites and one guest for every 0.78 nm² of the boundary, 8.9 Å from its images. Its size is fixed, and its second boundary, whose atoms are held, is 13.4 Å away. The learned potential PET-MAD proposed forms at the boundary from 66 starts. r²SCAN relaxed 8 of those forms, mostly the likeliest to be lowest. The perfect crystal, in a cell of 256 sites, was searched likewise. The starts had the guest both on sites and in holes, and an atom that it replaces goes to the perfect crystal. A guest beside a vacancy wasn't tried, and a large one may lie lower there. Relaxations ran to 0.015 eV/Å, looser than the program's default, on 4 k-points with a Gaussian smearing of 0.25 eV. Each energy is a single point on 26 k-points, at a smearing of 0.15 eV, with a search for lower electronic states, extrapolated to no smearing. In those the program solves a few k-points and interpolates to the rest, which isn't its default, and the search's trials take a coarser mesh. The other cells' meshes are about as dense. The other methods are such single points on r²SCAN's lowest structures, scaled to their own volume of Al: PBEsol (510 eV, lengths × 1.0048) and RPBE (510 eV, lengths × 1.0177). Neighbours are an element's atoms up to 1.25 times as far as its nearest. A Bader charge is left out where the program warned that the basins are ill-defined. A segregation energy is a form's energy less that of the guest's lowest form in the perfect crystal, so a negative one means that the boundary binds it. Whether the guest would dissolve or precipitate isn't tested.", "known_errors": "In our tests on 14 cases in metals, twice the area moved the lowest segregation energy by 0.04 eV on average (6% of the mean size, and at most 0.20 eV), and the change in the work of separation by 0.05 eV on average (5% of the mean size, and at most 0.39 eV). Harder searches on other potentials found a form over 0.05 eV lower, in the bulk or at the boundary, in none of 40 random cases, and on the faces in 1 of 40.", "lab_check": "This sort missed its lab check, of segregation energies in metals. Differences between guests' enthalpies in one metal were off by 0.43 eV, or 139% of their measured size. The median of three of our higher-energy boundaries stood for a polycrystal. Ours is the lowest site's energy at 0 K, while a measurement is made hot, and averages over many sites.", "clean_boundary": {"method": "r²SCAN", "crystal": "fcc", "sigma": 3, "disorientation_deg": 60.0, "energy_J_m2": 0.508, "excess_volume_A": 0.34, "work_of_separation_J_m2": 1.65, "roomiest_hole_radius_A": 2.2, "roomiest_hole_radius_in_the_bulk_A": 2.0, "repeat_in_coincidence_cells": 1, "found_by": "A search of 2,424 trials on interatomic potentials, ranked by the learned PET-MAD, varied the grains' slide, the boundary's number of atoms and its repeat, at the crystal's composition. r²SCAN relaxed the lowest candidates, and this is the lowest of those that ended soundly, or the simplest that ties with it."}, "in_the_perfect_crystal": [{"form": "off its site, with one Al site left empty 1.6 Å away", "r²SCAN": {"site_without_the_guest": {"neighbours": "12 Al at a mean 2.82 Å", "Voronoi_volume_A3": 15.9}, "guest_off_that_site_A": 1.56, "guest_to_neighbours_A": {"Al": [1.94, 1.94, 1.94]}, "guest_Voronoi_volume_A3": 15.0, "largest_move_of_the_host_A": 0.16, "guest_Bader_charge_e": -1.08}}, {"form": "interstitial", "r²SCAN": {"nearest_site_of_the_clean_cell_A": 1.73, "guest_to_neighbours_A": {"Al": [2.0, 2.0, 2.0, 2.0]}, "guest_Voronoi_volume_A3": 11.7, "largest_move_of_the_host_A": 0.27, "guest_Bader_charge_e": -1.14, "above_the_lowest_eV": 0.31}}], "at_the_boundary": [{"form": "in place of Al, 0.9 Å from the plane", "such_places_per_nm2": 5.12, "r²SCAN": {"site_without_the_guest": {"neighbours": "11 Al at a mean 2.82 Å", "Voronoi_volume_A3": 16.7}, "guest_off_that_site_A": 1.22, "guest_to_neighbours_A": {"Al": [1.85, 1.86]}, "guest_Voronoi_volume_A3": 16.4, "largest_move_of_the_host_A": 0.16, "guest_Bader_charge_e": -1.02, "segregation_energy_eV": -0.53}}, {"form": "interstitial, 0.9 Å from the plane", "such_places_per_nm2": 5.12, "r²SCAN": {"nearest_site_of_the_clean_cell_A": 1.42, "guest_to_neighbours_A": {"Al": [1.8, 1.88]}, "guest_Voronoi_volume_A3": 14.4, "largest_move_of_the_host_A": 0.39, "guest_Bader_charge_e": -1.05, "segregation_energy_eV": -0.5}}, {"form": "off its site, 0.5 Å from the plane, with one Al site left empty 1.7 Å away", "such_places_per_nm2": 5.12, "r²SCAN": {"site_without_the_guest": {"neighbours": "11 Al at a mean 2.84 Å", "Voronoi_volume_A3": 17.3}, "guest_off_that_site_A": 1.73, "guest_to_neighbours_A": {"Al": [1.84, 1.85]}, "guest_Voronoi_volume_A3": 17.5, "largest_move_of_the_host_A": 0.25, "guest_Bader_charge_e": -1.03, "segregation_energy_eV": -0.49}}, {"form": "interstitial, 0.3 Å from the plane", "such_places_per_nm2": 5.12, "r²SCAN": {"nearest_site_of_the_clean_cell_A": 1.56, "guest_to_neighbours_A": {"Al": [1.95, 1.96, 1.97]}, "guest_Voronoi_volume_A3": 13.7, "largest_move_of_the_host_A": 0.41, "segregation_energy_eV": -0.46}}, {"form": "interstitial, 0.6 Å from the plane", "such_places_per_nm2": 5.12, "r²SCAN": {"nearest_site_of_the_clean_cell_A": 1.56, "guest_to_neighbours_A": {"Al": [1.82, 1.98, 2.09]}, "guest_Voronoi_volume_A3": 13.4, "largest_move_of_the_host_A": 0.35, "guest_Bader_charge_e": -1.08, "segregation_energy_eV": -0.43}}, {"form": "in place of Al, 2.1 Å from the plane (the roomiest site)", "such_places_per_nm2": 5.12, "r²SCAN": {"site_without_the_guest": {"neighbours": "11 Al at a mean 2.88 Å", "Voronoi_volume_A3": 17.8}, "guest_off_that_site_A": 1.41, "guest_to_neighbours_A": {"Al": [1.96, 1.98, 1.99]}, "guest_Voronoi_volume_A3": 16.9, "largest_move_of_the_host_A": 0.2, "guest_Bader_charge_e": -1.07, "segregation_energy_eV": -0.4}}, {"form": "in place of Al, 0.5 Å from the plane (the tightest site)", "such_places_per_nm2": 5.12, "r²SCAN": {"site_without_the_guest": {"neighbours": "11 Al at a mean 2.77 Å", "Voronoi_volume_A3": 15.6}, "guest_off_that_site_A": 1.28, "guest_to_neighbours_A": {"Al": [1.82, 1.82]}, "guest_Voronoi_volume_A3": 16.0, "largest_move_of_the_host_A": 0.21, "guest_Bader_charge_e": -1.05, "segregation_energy_eV": -0.3}}], "lowest_form": {"segregation_energy_eV": {"r²SCAN": -0.53, "PBEsol": -0.45, "RPBE": -0.47}, "agreement": "The methods agree on the sign. In r²SCAN, PBEsol and RPBE the boundary binds the guest. They span 0.08 eV, or 15% of the largest."}, "cohesion": {"method": "The cell is parted at the weakest cut that was found for the clean boundary (others may be as weak) by 13 Å of vacuum, with a dipole correction, and relaxed. The change in the work of separation is the guest's energy on the faces less that in its lowest form at the boundary (Rice and Wang's measure), so a positive one strengthens it and a negative one embrittles it. This is ideal brittle parting, with no plasticity, and it matters only as far as the guest gathers there. r²SCAN relaxed 4 of the potential's forms on the faces.", "lab_check": "This sort passed its lab check, of the sign of a guest's effect on cohesion in metals. Most of those measurements are loose, and the size of the change is unchecked.", "with_the_guest_in_its_lowest_form_on_or_just_under_either_face": {"form": "added, 1.2 Å beyond the outermost plane of a face", "r²SCAN": {"guest_to_neighbours_A": {"Al": [1.87, 1.87]}, "largest_move_of_the_host_A": 0.14, "guest_Bader_charge_e": -1.0, "change_in_work_function_eV": -0.05, "segregation_energy_eV": -1.99}, "change_in_work_of_separation_eV_per_guest": {"r²SCAN": -1.45, "PBEsol": -1.48, "RPBE": -1.44}, "at_this_coverage": {"r²SCAN": {"J_m2": -0.3, "percent_of_the_clean_work": -18.0}}, "agreement": "The methods agree on the sign. In r²SCAN, PBEsol and RPBE it lowers the work of separation of the boundary. They span 0.04 eV, or 3% of the largest."}, "with_the_guest_left_where_that_cut_finds_it": {"form": "1.4 Å beyond the outermost plane of a face, with one Al site left empty 3.3 Å away", "r²SCAN": {"site_without_the_guest": {"neighbours": "10 Al at a mean 2.83 Å"}, "guest_off_that_site_A": 3.31, "guest_to_neighbours_A": {"Al": [1.67]}, "largest_move_of_the_host_A": 0.15, "guest_Bader_charge_e": -0.92, "change_in_work_function_eV": 0.41, "segregation_energy_eV": -1.24}, "change_in_work_of_separation_eV_per_guest": {"r²SCAN": -0.71, "PBEsol": -0.65, "RPBE": -0.86}, "at_this_coverage": {"r²SCAN": {"J_m2": -0.15, "percent_of_the_clean_work": -8.8}}, "agreement": "The methods agree on the sign. In r²SCAN, PBEsol and RPBE it lowers the work of this parting, which isn't the easiest. They span 0.21 eV, or 24% of the largest."}}, "structure": {"about": "The lowest form at the boundary, relaxed in r²SCAN, in Å, from the guest outwards. The boundary is normal to z.", "cell": [[5.649, 6.919, 0.0], [-5.649, 6.919, 0.0], [0.0, 0.0, 26.775]], "atoms": "F 0.00 0.00 0.00; Al 0.00 1.83 0.32; Al 0.00 -1.10 1.49; Al -2.83 -0.41 -1.20; Al 2.84 -0.40 -1.20; Al -1.43 -2.76 -0.25; Al 1.43 -2.77 -0.24; Al 1.42 1.92 -2.06; Al -1.41 1.93 -2.06; Al -1.40 1.21 2.59; Al 1.40 1.21 2.60; Al -2.81 -1.03 1.52; Al 2.82 -1.03 1.53; Al -2.81 1.87 0.38; Al 2.82 1.87 0.39; Al 0.01 -2.65 -2.72; Al -1.38 -0.38 -3.58; Al 1.40 -0.39 -3.58; Al -1.40 -1.14 4.03; Al 1.41 -1.14 4.03; Al -1.39 4.22 -0.25; Al 1.39 4.22 -0.24; Al 0.00 -3.42 3.17; Al 0.00 3.54 3.15; Al 2.82 -2.70 -2.76; Al -2.82 -2.70 -2.76; Al 0.01 1.92 -4.47; Al 0.00 4.23 -2.80; Al 0.00 1.18 4.96; Al -4.23 1.18 2.59; Al 4.23 1.18 2.59; Al 0.00 -5.13 0.39; Al 2.83 -3.40 3.12; Al -2.83 -3.40 3.13; Al -1.39 -5.01 -2.03; Al 1.40 -5.01 -2.03; Al -4.23 -0.39 -3.63; Al 4.25 -0.39 -3.63; Al -2.81 1.92 -4.47; Al 2.84 1.92 -4.47; Al -2.81 1.18 4.95; Al 2.82 1.18 4.95; Al -4.23 -1.14 4.05; Al 4.23 -1.13 4.05; Al -1.39 -2.68 -5.24; Al 0.02 -0.38 -6.04; Al 1.43 -2.68 -5.24; Al 0.00 5.91 1.54; Al 0.01 -1.14 6.50; Al 0.00 6.50 -1.20; Al -2.79 -0.38 -6.03; Al 2.84 -0.38 -6.03; Al 0.01 -4.98 -4.45; Al -1.41 -3.43 5.66; Al 1.42 -3.43 5.66; Al -1.41 3.50 5.67; Al 1.42 3.49 5.67; Al -1.40 4.23 -5.27; Al 1.43 4.23 -5.27; Al -2.81 -1.14 6.50; Al 2.83 -1.14 6.50; Al -1.39 1.94 -6.90; Al 1.44 1.94 -6.90; Al -1.40 1.18 7.36; Al 0.00 -5.75 4.95; Al 1.43 1.18 7.36; Al 0.03 -2.69 -7.74; Al -1.38 -0.38 -8.44; Al -4.22 1.19 7.36; Al 1.45 -0.38 -8.44; Al 4.25 1.18 7.36; Al -1.38 -4.98 -6.90; Al 1.44 -4.98 -6.90; Al -2.79 -2.69 -7.74; Al 2.85 -2.69 -7.73; Al 0.01 5.78 6.50; Al 0.03 4.23 -7.74; Al 0.02 -3.43 8.15; Al 0.02 3.49 8.15; Al 0.02 6.54 -6.06; Al -1.39 -1.12 8.95; Al 1.44 -1.12 8.95; Al -2.80 -3.43 8.15; Al 2.85 -3.43 8.15; Al -4.20 -0.38 -8.45; Al 4.27 -0.38 -8.45; Al 0.04 1.95 -9.35; Al 0.03 1.19 9.79; Al -2.79 1.95 -9.35; Al -4.21 -1.12 8.95; Al 2.86 1.95 -9.35; Al 4.26 -1.12 8.95; Al -2.79 1.19 9.79; Al 2.86 1.19 9.79; Al 0.03 -4.97 -9.35; Al -1.37 -2.72 -10.29; Al 1.45 -2.71 -10.29; Al 0.04 -0.38 -10.81; Al -2.78 -0.38 -10.81; Al 2.87 -0.38 -10.81; Al -1.37 4.21 -10.28; Al 1.46 4.20 -10.29; Al -1.37 -3.42 10.62; Al 1.45 -3.42 10.62; Al -1.38 3.50 10.62; Al 1.45 3.50 10.62; Al 0.03 -5.73 9.79; Al 0.04 -1.12 11.38; Al -2.79 -1.12 11.37; Al 2.86 -1.12 11.38; Al -1.37 1.81 -11.84; Al 1.46 1.81 -11.84; Al -1.37 1.19 12.21; Al 1.45 1.19 12.21; Al 0.04 6.54 -10.81; Al 0.04 5.80 11.37; Al -1.37 -5.11 -11.84; Al -4.20 1.19 12.21; Al 1.46 -5.11 -11.84; Al 4.28 1.19 12.21; Al -1.37 -1.11 -12.99; Al 1.46 -1.11 -12.99; Al 0.04 -3.45 13.15; Al 0.04 3.47 13.15; Al -4.19 -1.11 -12.99; Al 4.28 -1.11 -12.99; Al -2.78 -3.45 13.15; Al -2.78 3.47 13.15"}, "run_times": ["relaxations with the learned potential PET-MAD, which propose the guest's sites, 4 runs (128 to 256 atoms): 229 to 476 s each on 16 vCPUs (AMD EPYC).", "r²SCAN relaxation, 20 runs (128 to 257 atoms): 69 to 470 s each on 8 vCPUs (AMD EPYC, AMD EPYC 9755, Intel Xeon).", "r²SCAN single point, with a search for lower electronic states, in the DFT code (256 atoms): 211 s on 32 vCPUs (AMD EPYC).", "r²SCAN single point, with a search for lower electronic states, in the DFT code, 5 runs (128 to 257 atoms): 24 to 27 s each on one H100.", "PBEsol stresses of the perfect crystal, for its lattice, in the DFT code (1 atoms): 4 s on 16 vCPUs (AMD EPYC).", "PBEsol single point, with a search for lower electronic states, in the DFT code, 7 runs (128 to 256 atoms): 16 to 24 s each on one H100.", "RPBE stresses of the perfect crystal, for its lattice, in the DFT code (1 atoms): 4 s on 16 vCPUs (AMD EPYC).", "RPBE single point, with a search for lower electronic states, in the DFT code, 7 runs (128 to 256 atoms): 15 to 28 s each on one H100.", "r²SCAN single point, with a search for lower electronic states, in the DFT code, 8 runs (128 to 129 atoms): 193 to 589 s each on 16 vCPUs (AMD EPYC, Intel Xeon)."]}